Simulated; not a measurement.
{"film": "amorphous In–Zn oxide (In:Zn = 1:1)", "defect": "one added O", "series": "Added O atoms in amorphous In–Zn oxide (In:Zn = 1:1), from site to site", "method": "Plane-wave PAW DFT in our DFT code, at the one k-point (¼, ¼, ¼) and at the film's own fixed lattice. r²SCAN found the structures, with the middle of a smooth cutoff at 330 eV in the searches and then at 540 eV. HSE06, DD-PBE0 and HISS are single points at those structures, at 510 eV. DD-PBE0 has 1/ε∞ = 0.248 of exact exchange, by the film's calculated ε∞, and HISS is a double range-separated hybrid. An even number of electrons was relaxed without spin, and then tested for a lower magnetic state in r²SCAN, but in the hybrids only at a peroxide's saddles with a narrow gap. \"HSE06, relaxed\" is no single point, but has each structure converged again in HSE06. At each charge DFT relaxed starting structures about the site. Where a first round of those gave a form of the wanted sort, with an even number of electrons, a learned potential proposed more. The lowest form of that sort was taken, which needn't be the lowest in the cell. Where hops were searched, it then settled, step by step, into any lower minimum that it reaches with its charge kept, either over less than 0.2 eV or, if that minimum is no hop away, by a way no higher than its lowest hop. The film wasn't annealed about it. At −2 the added O is an oxide ion like the rest, and is taken to be the one that is left over when all O are matched to the perfect film's sites by the least movement. At 0 two O are bonded, as a peroxide. The first starts lay within about 3.5 Å of the chosen O, and were followed wherever they relaxed to. The charge −1, which has one hole within 4.2 Å of the added O, was searched from their forms. A single hole counts as trapped if two atoms have at least 0.45 of its spin in r²SCAN, by Hirshfeld's moments. r²SCAN tends to spread a hole, and to distort the film too little about it. It may find none where a hybrid would, and the hybrids' single points may bind one too weakly. That, or a missed form, would make the correlation energy U too low. So a hole was also relaxed in HSE06 directly, with the metals pushed back from one O near the defect, and the spin set there. It began from r²SCAN's lowest minimum, or from the form with no hole, and r²SCAN's starts may include its result. In \"HSE06, relaxed\", levels and comparisons between sites take the lower of the two forms, unless that hole went over 4.2 Å away. Where it's over 0.1 eV the lower, those comparisons leave out the other methods' values that involve this charge, as a film's means always do. They leave out those values in every method where HSE06's hole didn't stay at the defect, and r²SCAN's lies over 0.2 eV above one that spread or went elsewhere. A hop moves the defect by over 1.5 Å, or changes which anions are bonded to each other. It keeps its charge all the way, and in r²SCAN has a barrier back of at least 0.15 eV. Ways on which the charge leaves for a band weren't aimed at, and don't count. An oxide ion often moves by pushing on the next, so any O within 3 Å of it may make that move. But where the spare's own place moves no more than 1.5 Å, it's called a rearrangement, and isn't ranked among the ion's hops. A peroxide's paths were searched without spin, so a lower one on which its two holes part would be missed. A hop's barrier is r²SCAN's highest saddle over the start, with no zero-point energy or correction for images. Where it has several, those within 0.1 eV of that one were tested too, and some lower ones, as where its prefactor is large. So was every saddle at which a peroxide's bond is over 1.6 Å long, or shared with a third O, as the hybrids raise those. Its rate adds the waiting time over any of them that lengthens the wait by a quarter or more in some method. An untested one may still be the slowest. A rate is along that one way, and counts no time in any minimum but the start. A hop's end may fall further. A single hop may be undone, so these aren't the activation energies of diffusion. Climbing-image nudged elastic bands (NEBs) ran towards the likeliest neighbouring minima. A saddle was sought at each hump, and any that converged was relaxed down both sides, until saddles, or NEBs with no hump, joined the two ends, or a few rounds had run. The lowest hops found are given, with each sort of end in turn. Rates are from harmonic transition-state theory with quantum modes and no thermal expansion, times Skodje and Truhlar's tunnelling factor for a parabolic barrier. A prefactor is one saddle's rate divided by exp(−barrier/kT), so it includes the zero-point energy, which the barrier leaves out. Every method's rate has r²SCAN's prefactor, in which any other mode within 15 cm⁻¹ of zero counts as 15. The modes are the whole cell's, at the lower cutoff. Structures and charges are r²SCAN's. A way that was still unjoined after a few rounds of NEBs was dropped, unless those put it under every joined hop, in which case more were run. In, Ga and Zn count as bonded to O, F or N within 2.65, 2.35 and 2.5 Å, and to Cl within 0.35 more. Two anions are bonded within 2.1 Å, or 2.3 with Cl. A metal's count of O leaves out an added O₂. Its bond to O is broken or made if it passes that length by 0.15 Å on both sides.", "film's_making": "The film is modelled by 7 cubic, periodic and stoichiometric cells of 162 atoms, with no surface and no hydrogen of their own. A learned potential cooled each from a melt, at 10 K/ps from 1,900 to 700 K, at no pressure. 5 more of this film's cells were dropped for beginning to crystallise. r²SCAN relaxed the cells to zero pressure, though a cube keeps a shear stress of about 1 GPa, and aged them: it put a vacancy (neutral, and +2) or a proton at each O, or a hydride beside each metal atom, relaxed, undid that and relaxed again, and kept any form that was over 0.04 eV lower with no O–O or metal–metal bond. A wider search can still find lower ones. A sputtered or ALD film isn't made so, and its structure may differ.", "known_errors": "At 14 sites of seven such defects in two compositions, r²SCAN's search was repeated with about twice the starts and paths. Two, of F and Cl in an O's place, found lower starts and hadn't ended. Of the others' 14 lowest barriers, eight stayed within 0.05 eV, and six fell, by 3 to 23%, so a lower hop is often missed. Converged again in cells four times as large, in r²SCAN at the lower cutoff, 13 barriers moved by 0.06 eV (root mean square; 4% of their mean), and one of them by about 20%. Another, which moves 26 atoms, didn't converge there. At the same structures, 94 r²SCAN barriers, none of them O₂'s, differed in VASP by 0.05 eV (root mean square; 4% of their mean), and the oxide ion's by 9%. Against the RPA at the same structures, 131 barriers of F, Cl, N₂ and the oxide ion differed by 8% in r²SCAN, 4% in HSE06, 5% in DD-PBE0 and 14% in HISS (root mean squares, over their mean of 1.3 eV). But 31 of a peroxide were on average 5% under the RPA's in r²SCAN, and 28% over it in HSE06, 33% in DD-PBE0 and 55% in HISS. These defects' prefactors weren't tested, and nor was the harmonic approximation.", "lab_check": "We know of no measured barrier or rate that is surely this defect's, so these values are unchecked.", "cell": {"atoms": "In36 Zn36 O90", "side_Å": 12.78, "film's_density_g/cm³": 6.32}, "site": "cell 6, site 82, an O that was chosen at random, apart from its cell's others", "charges": [{"charge": "−2", "start": {"it_is": "an oxide ion", "its_anions": [{"atom": "O", "its_metals_(and_how_many_O_each_has)": "Zn at 1.89 Å (4 O), Zn at 1.93 Å (5 O), In at 2.03 Å (6 O)", "Bader_charge_e": -1.3}]}, "other_charges'_lowest_forms,_with_electrons_at_the_conduction_edge": {"0": {"away_Å": 4.3, "over_this_start,_with_that_move_but_no_barrier_eV": {"r²SCAN": 0.94, "HSE06": 1.15, "DD-PBE0": 1.75, "HISS": 1.91, "HSE06, relaxed": 1.24}}, "−1": {"away_Å": 0.1, "over_this_start,_with_that_move_but_no_barrier_eV": {"r²SCAN": 0.36, "HSE06": 0.66, "DD-PBE0": 0.96, "HISS": 1.06, "HSE06, relaxed": 0.7}}}, "search": "22 relaxations at neighbouring places, 16 NEBs and 16 saddles, some of which may be the same", "hops": [{"hop": "the spare oxide ion moves on", "found_by": "the search from cell 6, site 148, which reached this same start", "the_spare's_place_moves,_whichever_O_takes_it,_by_Å": 6.56, "saddles_on_the_way": 2, "film's_change": {"furthest_move": "O by 2.39 Å", "move_over_0.5_Å": "4 O and 1 Zn", "bonds_broken": "4 In–O and 4 Zn–O", "bonds_made": "5 In–O and 3 Zn–O"}, "saddle": {"its_unstable_mode_moves_most": "O", "moving_O's_metals": "Zn at 1.90 Å (3 O), In at 2.14 Å (6 O)", "atoms_within_3.5_Å_of_the_moving_O_xyz": "O 0.00 0.00 0.00; Zn 1.58 0.36 1.00; In -0.75 -0.26 -1.99; Zn 1.25 -2.17 0.21; Zn -1.13 2.17 1.09; O 0.75 -2.26 -1.62; In 0.94 2.41 -1.35; O 2.57 1.49 -0.21; O 1.11 0.76 -2.67; O -1.11 2.70 -0.73; O -0.79 1.02 2.78; O -2.29 -1.64 -1.35; O 1.91 -0.59 2.60; In -1.61 -2.88 0.21; Zn 1.97 -1.14 -2.57; O -2.79 -1.41 1.44; Zn -2.65 0.35 2.25", "imaginary_wavenumber_cm⁻¹": 145}, "end": {"it_is": "an oxide ion", "its_anions": [{"atom": "O", "its_metals_(and_how_many_O_each_has)": "Zn at 1.84 Å (4 O), Zn at 1.93 Å (4 O), In at 2.07 Å (5 O)", "Bader_charge_e": -1.27}]}, "end_over_the_start_eV": {"r²SCAN": 0.24, "HSE06": 0.27, "DD-PBE0": 0.27, "HISS": 0.31, "HSE06, relaxed": 0.27}, "barrier_eV": {"r²SCAN": 0.6, "HSE06": 0.69, "DD-PBE0": 0.68, "HISS": 0.78, "HSE06, relaxed": 0.71}, "barrier's_range_across_methods": {"eV": 0.18, "percent_of_their_mean": 26}, "zero-point_change_eV": -0.02, "other_saddles_that_slow_it": [{"over_r²SCAN's_highest_eV": {"r²SCAN": -0.04, "HSE06": -0.04, "DD-PBE0": -0.04, "HISS": -0.05}, "imaginary_wavenumber_cm⁻¹": 111, "zero-point_change_eV": -0.02, "prefactor_THz": {"100 °C": 6.9, "250 °C": 6.6, "400 °C": 6.4}}], "rates": {"100 °C": {"prefactor_THz": 6.3, "log10_of_the_rate_per_second": {"HSE06": 3.4, "DD-PBE0": 3.5, "HISS": 2.2, "HSE06, relaxed": 3.2}, "range_in_decades": 1.3}, "250 °C": {"prefactor_THz": 5.9, "log10_of_the_rate_per_second": {"HSE06": 6.0, "DD-PBE0": 6.1, "HISS": 5.2, "HSE06, relaxed": 5.8}, "range_in_decades": 0.9}, "400 °C": {"prefactor_THz": 5.8, "log10_of_the_rate_per_second": {"HSE06": 7.4, "DD-PBE0": 7.5, "HISS": 6.8, "HSE06, relaxed": 7.3}, "range_in_decades": 0.7}}, "notes": ["At the end, in r²SCAN, the highest filled level lies over the conduction edge or within 0.3 eV of it, so in a larger cell the band may take its electrons.", "Its rates count the other saddle given too, while the barrier and the prefactor beside them are those of r²SCAN's highest alone. A height over it is from single points at both saddles, as the search left them, with spin tested only at a narrow gap. Relaxed HSE06 takes HSE06's."]}, {"hop": "the spare oxide ion moves on", "the_spare's_place_moves,_whichever_O_takes_it,_by_Å": 4.48, "saddles_on_the_way": 2, "film's_change": {"furthest_move": "O by 2.03 Å", "move_over_0.5_Å": "6 O, 6 Zn and 4 In", "bonds_broken": "9 In–O and 4 Zn–O", "bonds_made": "8 In–O and 3 Zn–O"}, "saddle": {"its_unstable_mode_moves_most": "O", "moving_O's_metals": "Zn at 1.97 Å (4 O), Zn at 2.02 Å (5 O), In at 2.12 Å (5 O), In at 2.64 Å (5 O)", "atoms_within_3.5_Å_of_the_moving_O_xyz": "O 0.00 0.00 0.00; Zn 1.88 -0.43 -0.41; Zn -0.90 1.79 0.24; In -0.83 -1.94 -0.16; In 0.54 -0.50 2.53; O -0.97 0.87 2.38; O 1.19 -1.71 -1.87; O 2.35 -0.80 1.49; O -0.88 2.36 -1.63; Zn -2.74 0.33 1.49; O -2.72 -1.42 0.63; In -0.64 -0.29 -3.11; O -1.81 -1.67 -2.08; O 2.76 1.15 -1.26; O -0.54 -2.32 2.27; In 1.19 2.25 -2.26; O -2.96 1.77 0.23", "imaginary_wavenumber_cm⁻¹": 89}, "end": {"it_is": "an oxide ion", "its_anions": [{"atom": "O", "its_metals_(and_how_many_O_each_has)": "Zn at 1.99 Å (4 O), Zn at 2.08 Å (4 O), In at 2.15 Å (5 O), In at 2.15 Å (5 O)", "Bader_charge_e": -1.28}]}, "end_over_the_start_eV": {"r²SCAN": 0.39, "HSE06": 0.46, "DD-PBE0": 0.46, "HISS": 0.63, "HSE06, relaxed": 0.46}, "barrier_eV": {"r²SCAN": 0.87, "HSE06": 1.0, "DD-PBE0": 0.99, "HISS": 1.21, "HSE06, relaxed": 1.0}, "barrier's_range_across_methods": {"eV": 0.34, "percent_of_their_mean": 34}, "zero-point_change_eV": -0.09, "rates": {"100 °C": {"prefactor_THz": 970.0, "log10_of_the_rate_per_second": {"HSE06": 1.5, "DD-PBE0": 1.6, "HISS": -1.4, "HSE06, relaxed": 1.4}, "range_in_decades": 3.0}, "250 °C": {"prefactor_THz": 720.0, "log10_of_the_rate_per_second": {"HSE06": 5.3, "DD-PBE0": 5.3, "HISS": 3.2, "HSE06, relaxed": 5.2}, "range_in_decades": 2.1}, "400 °C": {"prefactor_THz": 630.0, "log10_of_the_rate_per_second": {"HSE06": 7.3, "DD-PBE0": 7.4, "HISS": 5.7, "HSE06, relaxed": 7.3}, "range_in_decades": 1.6}}, "notes": ["Much of the cell rearranges on the way, so its barrier and prefactor may depend strongly on the cell's size."]}, {"hop": "the spare oxide ion moves on", "the_spare's_place_moves,_whichever_O_takes_it,_by_Å": 7.2, "saddles_on_the_way": 1, "film's_change": {"furthest_move": "O by 2.30 Å", "move_over_0.5_Å": "6 O, 1 Zn and 1 In", "bonds_broken": "4 In–O and 4 Zn–O", "bonds_made": "6 In–O and 3 Zn–O"}, "saddle": {"its_unstable_mode_moves_most": "O", "moving_O's_metals": "In at 2.04 Å (5 O), In at 2.11 Å (5 O), In at 2.11 Å (6 O)", "atoms_within_3.5_Å_of_the_moving_O_xyz": "O 0.00 0.00 0.00; In 1.49 -1.37 0.25; In -0.70 0.75 1.84; In -1.30 0.67 -1.52; O -1.62 2.07 0.42; O -0.13 -2.40 1.23; O 0.90 -0.19 2.69; O -0.31 -0.75 -2.78; In -2.06 -2.07 0.57; O -0.02 2.29 -1.93; O 1.39 2.43 1.10; O -2.56 -1.10 -1.21; O -2.61 -0.35 1.89; O 3.03 -0.55 -1.17; Zn 2.12 1.27 2.43; In -0.16 3.49 -0.18", "imaginary_wavenumber_cm⁻¹": 46}, "end": {"it_is": "an oxide ion", "its_anions": [{"atom": "O", "its_metals_(and_how_many_O_each_has)": "Zn at 1.96 Å (4 O), Zn at 2.06 Å (4 O), In at 2.07 Å (5 O), In at 2.34 Å (5 O)", "Bader_charge_e": -1.28}]}, "end_over_the_start_eV": {"r²SCAN": 0.39, "HSE06": 0.46, "DD-PBE0": 0.45, "HISS": 0.58, "HSE06, relaxed": 0.43}, "barrier_eV": {"r²SCAN": 0.96, "HSE06": 1.02, "DD-PBE0": 1.02, "HISS": 1.16, "HSE06, relaxed": 1.02}, "barrier's_range_across_methods": {"eV": 0.2, "percent_of_their_mean": 19}, "zero-point_change_eV": -0.02, "rates": {"100 °C": {"prefactor_THz": 5.1, "log10_of_the_rate_per_second": {"HSE06": -1.0, "DD-PBE0": -1.0, "HISS": -2.9, "HSE06, relaxed": -1.1}, "range_in_decades": 1.9}, "250 °C": {"prefactor_THz": 4.8, "log10_of_the_rate_per_second": {"HSE06": 2.9, "DD-PBE0": 2.9, "HISS": 1.5, "HSE06, relaxed": 2.8}, "range_in_decades": 1.4}, "400 °C": {"prefactor_THz": 4.6, "log10_of_the_rate_per_second": {"HSE06": 5.1, "DD-PBE0": 5.1, "HISS": 4.0, "HSE06, relaxed": 5.0}, "range_in_decades": 1.1}}}], "barriers_of_the_other_hops_that_were_found,_in_r²SCAN_at_the_lower_cutoff_eV": [1.56, 1.57, 1.77], "notes": ["r²SCAN's search also met a minimum 0.41 eV under the start, with the defect 6.6 Å away and 17 of the atoms moved by over 0.5 Å. That may be a gain of the film's own.", "In r²SCAN, HSE06 and relaxed HSE06, another charge's lowest form lies under the top of every hop that was found, so it may sooner change its charge. Doing so in place may take more.", "At the start, in r²SCAN, the highest filled level lies over the conduction edge or within 0.3 eV of it, so in a larger cell the band may take its electrons."]}, {"charge": "0", "start": {"it_is": "a peroxide ion", "bonds": ["O–O at 1.467 Å"], "its_anions": [{"atom": "O", "its_metals_(and_how_many_O_each_has)": "Zn at 2.03 Å (4 O), In at 2.25 Å (6 O), In at 2.25 Å (6 O)", "Bader_charge_e": -0.73}, {"atom": "O", "its_metals_(and_how_many_O_each_has)": "In at 2.19 Å (5 O), Zn at 2.35 Å (5 O), In at 2.46 Å (6 O)", "Bader_charge_e": -0.68}]}, "other_charges'_lowest_forms,_with_electrons_at_the_conduction_edge": {"−1": {"away_Å": 4.2, "over_this_start,_with_that_move_but_no_barrier_eV": {"r²SCAN": -0.58, "HSE06": -0.49, "DD-PBE0": -0.79, "HISS": -0.85, "HSE06, relaxed": -0.54}}, "−2": {"away_Å": 4.3, "over_this_start,_with_that_move_but_no_barrier_eV": {"r²SCAN": -0.94, "HSE06": -1.15, "DD-PBE0": -1.75, "HISS": -1.91, "HSE06, relaxed": -1.24}}}, "search": "36 relaxations at neighbouring places, 33 NEBs and 42 saddles, some of which may be the same", "hops": [{"hop": "the O–O bond passes to another pair of O", "saddles_on_the_way": 3, "film's_change": {"furthest_move": "O by 2.56 Å", "move_over_0.5_Å": "1 O", "bonds_broken": "1 In–O and 1 Zn–O", "bonds_made": "1 Zn–O"}, "saddle": {"its_unstable_mode_moves_most": "O", "bonds": ["O–O at 1.932 Å", "O–O at 1.988 Å"], "its_anions": [{"atom": "O", "its_metals_(and_how_many_O_each_has)": "Zn at 1.91 Å (4 O), In at 2.19 Å (6 O), In at 2.28 Å (6 O)", "Bader_charge_e": -1.0}, {"atom": "O", "its_metals_(and_how_many_O_each_has)": "In at 2.16 Å (6 O), In at 2.22 Å (6 O), Zn at 2.35 Å (5 O), Zn at 2.38 Å (5 O)", "Bader_charge_e": -1.07}, {"atom": "O", "its_metals_(and_how_many_O_each_has)": "Zn at 2.19 Å (5 O), In at 2.29 Å (6 O), In at 2.49 Å (6 O), In at 2.60 Å (6 O)", "Bader_charge_e": -0.71}], "moving_O's_metals": "Zn at 2.19 Å (5 O), In at 2.29 Å (6 O), In at 2.49 Å (6 O), In at 2.60 Å (6 O)", "atoms_within_3.5_Å_of_the_moving_O_xyz": "O 0.00 0.00 0.00; O 1.29 -1.42 -0.22; O -1.35 1.45 -0.14; Zn -0.60 0.70 1.99; In 0.43 -0.75 -2.12; In -2.45 -0.47 0.05; In 1.52 2.09 -0.27; O 2.07 0.62 -1.83; O -1.87 -0.78 2.02; O 2.60 0.94 1.12; O -0.90 0.59 -3.11; In 3.30 -0.36 -0.38; O 0.47 -0.35 3.33; Zn 0.93 -3.28 0.04; Zn -0.37 -2.08 2.69; Zn -1.02 2.39 -2.27", "imaginary_wavenumber_cm⁻¹": 285}, "end": {"it_is": "a peroxide ion", "bonds": ["O–O at 1.496 Å"], "its_anions": [{"atom": "O", "its_metals_(and_how_many_O_each_has)": "Zn at 1.97 Å (4 O), In at 2.17 Å (5 O), In at 2.61 Å (6 O)", "Bader_charge_e": -0.73}, {"atom": "O", "its_metals_(and_how_many_O_each_has)": "Zn at 2.12 Å (5 O), In at 2.31 Å (5 O), Zn at 2.49 Å (5 O)", "Bader_charge_e": -0.71}]}, "end_over_the_start_eV": {"r²SCAN": 0.07, "HSE06": 0.05, "DD-PBE0": 0.06, "HISS": 0.05, "HSE06, relaxed": 0.03}, "barrier_eV": {"r²SCAN": 0.95, "HSE06": 1.42, "DD-PBE0": 1.44, "HISS": 1.85, "HSE06, relaxed": 1.4}, "barrier's_range_across_methods": {"eV": 0.9, "percent_of_their_mean": 64}, "zero-point_change_eV": -0.09, "rates": {"100 °C": {"prefactor_THz": 220.0, "log10_of_the_rate_per_second": {"r²SCAN": 1.5, "HSE06": -4.8, "DD-PBE0": -5.0, "HISS": -10.7, "HSE06, relaxed": -4.5}, "range_in_decades": 12.2}, "250 °C": {"prefactor_THz": 160.0, "log10_of_the_rate_per_second": {"r²SCAN": 5.0, "HSE06": 0.5, "DD-PBE0": 0.4, "HISS": -3.7, "HSE06, relaxed": 0.7}, "range_in_decades": 8.7}, "400 °C": {"prefactor_THz": 130.0, "log10_of_the_rate_per_second": {"r²SCAN": 7.0, "HSE06": 3.5, "DD-PBE0": 3.4, "HISS": 0.2, "HSE06, relaxed": 3.7}, "range_in_decades": 6.8}}}], "barriers_of_the_other_hops_that_were_found,_in_r²SCAN_at_the_lower_cutoff_eV": [1.02, 1.35, 1.38, 1.69, 1.74, 1.96, 2.15], "notes": ["In r²SCAN, HSE06, DD-PBE0, HISS and relaxed HSE06, another charge's lowest form lies under the top of every hop that was found, so it may sooner change its charge in a film that has free electrons. Doing so in place may take more."]}], "note_on_the_runs": "A run of rough relaxations has up to four, with the time of all and the steps of the longest.", "run_times": ["rough r²SCAN relaxations of a search, in our DFT code, 27 runs (163 atoms): 293 to 2,419 s each on 4 vCPUs (AMD EPYC, Intel Xeon).", "rough r²SCAN bands, with their saddles and descents, in our DFT code, 66 runs (163 atoms): 165 to 5,904 s each on 4 vCPUs (AMD EPYC, Intel Xeon).", "r²SCAN saddle search and single point, in our DFT code, 5 runs (163 atoms): 202 to 654 s each on 8 vCPUs (AMD EPYC, Intel Xeon).", "single points in HSE06, DD-PBE0, HISS, with the search for lower states, in our DFT code, 10 runs (163 atoms): 581 to 1,629 s each on 16 vCPUs (AMD EPYC, Intel Xeon).", "HSE06 saddle search and single point, in our DFT code, 5 runs (163 atoms): 641 to 1,383 s each on 16 vCPUs (AMD EPYC, Intel Xeon).", "r²SCAN relaxation and single point, in our DFT code, 5 runs (163 atoms): 172 to 695 s each on 8 vCPUs (AMD EPYC, Intel Xeon).", "HSE06 relaxation and single point, in our DFT code, 5 runs (163 atoms): 397 to 490 s each on 16 vCPUs (AMD EPYC, Intel Xeon).", "the whole cell's rough r²SCAN force constants, by finite differences, in our DFT code, 5 runs (163 atoms): 11,607 to 34,785 s each on 4 vCPUs (AMD EPYC, Intel Xeon).", "the whole cell's rough r²SCAN force constants, by finite differences, in our DFT code, 4 runs (163 atoms): 177 to 185 s each on one H100.", "single points in r²SCAN, HSE06, DD-PBE0, HISS, with the search for lower states, in our DFT code, 2 runs (163 atoms): 38 to 43 s each on one H100."]}